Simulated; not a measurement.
{"property": "local vibrational modes of a defect", "host": "α-Al₂O₃", "formula": "Al2O3", "defect": "C on a site of Al paired with Ca on a site of Al", "symbol": "C_Al–Ca_Al", "charge": "-2", "space_group_of_the_host": "R-3c", "series": ["Local modes of C on a site of Al paired with another defect, in α-Al₂O₃", "Local modes of C_Al–Ca_Al in α-Al₂O₃, by charge", "Local modes of C_Al–Ca_Al(-2) across hosts"], "method": "Every value is calculated by DFT, and not measured, in the plane-wave PAW program VASP 6.6.1, and is in the meta-GGA r²SCAN unless it's under another method's name. The cell has 80 sites, on the lattice of r²SCAN in our DFT code, with one mean-value k-point, a cutoff of 500 eV and the PAW files Al, C_GW_new, Ca_sv_GW and O_GW_new. Its charge has a uniform background, and its forces no correction for that. Each run began with a rough one in PBEsol, from neutral atoms, whose mismatch in charge can set off a BRMIX warning there. The form and spin that it starts from were the lowest at this charge in HSE06, in a search of many sites, shapes and spins in our DFT code, on an earlier build, in which this charge is stable for some Fermi levels. That leaves out states whose carrier spreads into the host's bands. Such a search misses a lower form in about 4% of cases. r²SCAN relaxed that start, and moved the light atom (C#1) by ±0.02 Å along three axes. The other force constants began as the perfect supercell's in r²SCAN, with guessed springs for new bonds. Those that a local mode needs were then calculated, by further moves along it, until at least 95% of it lay along calculated moves. That analysis is by our own code. To compare methods, the screened hybrid HSE06 and the GGAs PBEsol and RPBE were each set to relax the defect in that cell, and to move it there along the highest of those modes, up to three (only the highest of a degenerate set), allowing for a small change in their shape. All keep that one lattice. Each method's own would change its values. There is no dispersion term, spin–orbit coupling, temperature or zero-point expansion of the lattice.", "lab_check": "For modes of heavier atoms, r²SCAN passed a check against 45 measured lines in semiconductors, with none in an oxide. It found no mode for one. Its harmonic values of the rest were 2.0% off on average and 9% at worst, and its changes between defects in one host were 8% off, with the right sign in 269 of the 270 that were over 3%. HSE06 was about 2% off, and PBEsol and RPBE 3 to 4% too low. Over both H and heavier atoms, 45 isotope shifts were 4.6% off. Most of the measured lines were read in abstracts, reviews and tables, and no mode in a gap of the host's bands was among them.", "known_error": "In 95 defects in oxides, nitrides and other crystals with wide gaps, a cell of about twice this size changed local modes by 0.5% on average and 2.6% at most, but for one that relaxed otherwise. A 2×2×2 k-mesh changed those of about 120 defects by 0.2% on average and 3% at most. Harder PAW files at 950 eV changed 115 defects' modes by 0.5% on average and 7% at most. Moving every atom changed three defects' by at most 0.2%. A mode near a band's edge can count as local in one cell and not in another, and one can be missed if it's weakly localised, above all in a gap, or if it lies mostly on a displaced neighbour. Under 1,000 cm⁻¹ HSE06's values, which come from its forces, are now and then rough. ", "definitions": "A local mode here lies outside the perfect crystal's phonon bands (over 1% above their top, or in a gap and 2.5% clear of them), and has at least 30% of its kinetic energy on the light atoms and their neighbours. The defect's other atoms may have modes of their own, which are given apart, and only where they were calculated and lie over 2% above the bands. The point group is that of the atoms within about 3 Å of the defect, to 0.05 Å. Modes that it makes degenerate are given as one, at their mean, since the cell's shape and its k-points can split them, and can lower the point group too. Wavenumbers are harmonic unless they're called anharmonic, and are for each element's commonest isotope. Whether a mode shows in infrared absorption or Raman scattering isn't calculated. A light atom's force constants and own wavenumbers are with every other atom held, along its three principal axes, and aren't lines of a spectrum. Its quartiles are those of the wavenumbers among which its kinetic energy along that axis is shared once all atoms move. Inside the host's bands these are rough, since they rest mostly on the perfect crystal's force constants, and are no sharp lines. A small v is a vacancy.", "structure_in_r²SCAN": {"shape": "One Ca lies 0.36 Å from a 6-fold site of Al, with 6 O at 2.06 to 2.35 Å and 1 C at 2.79 Å. One C lies between the sites, with 2 O at 1.31 to 1.39 Å, 1 Al at 2.24 Å and 1 Ca at 2.79 Å. A 6-fold site of Al is empty, 2.98 Å from the Ca and 1.46 Å from the C. Those two atoms are 2.79 Å apart.", "point_group": "C1", "atoms_Å": {"C#1": "0.000 0.000 0.000", "O#2": "0.643 0.974 0.592", "O#3": "0.410 -1.250 0.460", "Al#4": "-0.370 0.111 -2.209", "Ca#5": "-0.368 2.763 0.070"}, "largest_force_left_eV/Å": 0.009}, "electrons_in_r²SCAN": {"net_spin_μB": 0, "least_gap_within_one_spin_at_the_k_point_eV": 3.38, "energies_of_other_net_spins_above_it_unrelaxed_eV": {"2 μB": 2.21}}, "top_of_the_host's_phonon_bands_in_r²SCAN": "877 cm⁻¹, from the force constants of a perfect cell of 190 sites. Those lack the long-range field of the longest longitudinal optical waves, which may lie higher, or in a gap. Without that field a gap among the optical bands can also close, and a mode in it then isn't listed.", "local_modes": [{"r²SCAN_wavenumber_cm⁻¹": 1277, "degeneracy": 1, "lies": "46% above the host's phonon bands", "motion": "It mainly stretches O#2–C#1.", "shares_of_its_kinetic_energy": {"C#1": 0.59, "O#2": 0.36}, "moves_for_a_longest_of_1": {"C#1": "-0.56 -0.52 -0.64", "O#2": "0.36 0.41 0.40", "O#3": "0.10 -0.08 0.09"}, "changes_of_bonds_with_those_moves": {"C#1–O#2": 1.61, "C#1–Al#4": -0.73, "C#1–Ca#5": 0.47}, "direction_of_C#1's_move": "50° from the c axis", "isotopes_in_r²SCAN": [{"change": "¹³C in place of ¹²C at C#1", "wavenumber_cm⁻¹": 1248, "shift_cm⁻¹": -29.4}, {"change": "¹⁸O in place of ¹⁶O at O#2", "wavenumber_cm⁻¹": 1252, "shift_cm⁻¹": -25.3}], "by_method_cm⁻¹": {"r²SCAN": 1277, "HSE06": 1332, "PBEsol": 1255, "RPBE": 1253}, "methods'_range_as_%_of_their_mean": 6.1}, {"r²SCAN_wavenumber_cm⁻¹": 1000, "degeneracy": 1, "lies": "14% above the host's phonon bands", "motion": "It mainly stretches O#3–C#1.", "shares_of_its_kinetic_energy": {"C#1": 0.56, "O#3": 0.25}, "moves_for_a_longest_of_1": {"C#1": "-0.26 0.86 -0.44", "O#2": "0.04 -0.14 0.02", "O#3": "0.18 -0.45 0.31"}, "changes_of_bonds_with_those_moves": {"C#1–O#2": -0.38, "C#1–O#3": 1.55, "C#1–Al#4": -0.56, "C#1–Ca#5": -0.9}, "direction_of_C#1's_move": "64° from the c axis", "isotopes_in_r²SCAN": [{"change": "¹³C in place of ¹²C at C#1", "wavenumber_cm⁻¹": 978, "shift_cm⁻¹": -21.5}, {"change": "¹⁸O in place of ¹⁶O at O#3", "wavenumber_cm⁻¹": 987, "shift_cm⁻¹": -13.4}], "by_method_cm⁻¹": {"r²SCAN": 1000, "HSE06": 1093, "PBEsol": 982, "RPBE": 966}, "methods'_range_as_%_of_their_mean": 12.6}], "light_atoms_in_r²SCAN": [{"atom": "C#1", "neighbours_Å": {"O#2": 1.308, "O#3": 1.394, "Al#4": 2.243, "Ca#5": 2.788}, "principal_axes": [{"axis": "-0.57 -0.53 -0.62", "force_constant_eV/Å²": 47.1, "own_wavenumber_cm⁻¹": 1034, "quartiles_cm⁻¹": [540, 1280, 1280]}, {"axis": "0.28 -0.84 0.46", "force_constant_eV/Å²": 30.3, "own_wavenumber_cm⁻¹": 828, "quartiles_cm⁻¹": [450, 1000, 1000]}, {"axis": "0.77 -0.09 -0.63", "force_constant_eV/Å²": 15.7, "own_wavenumber_cm⁻¹": 597, "quartiles_cm⁻¹": [460, 610, 670]}]}], "bonds_by_method_Å": {"C#1–O#2": {"r²SCAN": 1.308, "HSE06": 1.3, "PBEsol": 1.315, "RPBE": 1.317}}, "host_crystal": {"primitive_cell_Å": ["-4.7596 0.0000 0.0000", "2.3798 -4.1219 0.0000", "-2.3798 1.3740 4.3321"], "supercell_matrices": {"80 sites": [[-2, -2, 0], [-2, 0, 0], [0, 0, -2]]}}, "run_times": ["r²SCAN relaxation, force constants and local modes, in VASP, in the small cell (80 atoms): 901 s on 16 vCPUs (AMD EPYC).", "HSE06 relaxation and displacements, in VASP, in the small cell (80 atoms): 2,603 s on 16 vCPUs (Intel Xeon).", "PBEsol relaxation and displacements, in VASP, in the small cell (80 atoms): 311 s on 16 vCPUs (AMD EPYC).", "RPBE relaxation and displacements, in VASP, in the small cell (80 atoms): 192 s on 16 vCPUs (AMD EPYC).", "r²SCAN single point at another spin, in VASP, in the small cell (80 atoms): 116 s on 16 vCPUs (AMD EPYC)."]}